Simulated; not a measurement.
{"series": "Wet etching by water, helped by HF, with 3 further water molecules: Si(OH)₃ bound to another Si through O", "what_changes": "the group that leaves", "about": "These values are gathered from the members' own records, and the series may have further members that aren't given here. A pair of members is compared in the methods that have both. The methods disagree on it if two put it in opposite orders, each by more than any stated margin, and it's otherwise too close to tell if one is within that margin. Signs are counted likewise. A percentage is null where the mean size is within the margin. Agreement between methods doesn't show that they're right.", "quantities": [{"quantity": "the free-energy barrier at 25 °C, in kJ/mol, as the largest rise from the separate reactants, their complex or an intermediate", "methods_and_checks": ["Each cluster is a free molecule, whose name gives the bond that breaks after a dash, or as atoms 1 and 2 of its SMILES, and one step's rate isn't a film's etch rate. The functionals' values are def2-TZVPD single points by PySCF 2.15.1, in SMD water unless another continuum is named, on B3LYP-D4's structures, which a learned potential proposed, and with B3LYP-D4's vibrations. Any CCSD(T) is Psi4 1.11's DLPNO, with MP2's correction to the basis limit and ωB97M-V's solvation. The separate reactants are the cluster alone, and the etchant with its waters, each at 1 mol/L but for water, which is pure. Every method's barrier is along the path whose top is the lowest found by ωB97M-V, though it may start from a minimum beside that path, and every method's highest free energy is on that same path, which needn't be the lowest by the other methods. These calculations missed their check against measurements. ωB97M-V's barriers are 13 kJ/mol (17%) off on average for molecules in water, and order 49 of 53 clearly different pairs rightly, but its differences are about as far off as the measured ones are large. Against films' etch rates it's 27 kJ/mol (30%) off for Si, Ge and their compounds, and 44 (54%) too low for metals' oxides. It orders only 24 of 35 clear pairs of films rightly, and wrongly makes nitride faster than silica in dilute HF, and Ge slower than Si in H₂O₂.", "Water's own path also runs in such a bath, so a barrier above water's doesn't mean that this etchant slows the step."], "members": [{"member": "Si(OH)₃–OSiH₃", "note": "Associative.", "ωB97M-V": 86.9, "PBE0-D3(BJ)": 84.0, "r²SCAN-D4": 76.5, "LC-ωPBE-D3(BJ)": 87.8, "ωB97M-V in C-PCM": 96.5}, {"member": "Si(OH)₃–OSi(OH)₃", "note": "Associative.", "ωB97M-V": 90.3, "PBE0-D3(BJ)": 82.4, "r²SCAN-D4": 71.5, "LC-ωPBE-D3(BJ)": 87.2, "ωB97M-V in C-PCM": 98.0}], "agreement": {"margin": 4.0, "all methods": {"on_each_member's_sign": {"agree": 2, "disagree": 0}, "on_each_pair's_order": {"agree": 0, "disagree": 0, "too_close_to_tell": 1}}, "PBE0-D3(BJ) against ωB97M-V": {"on_each_member's_sign": {"agree": 2, "disagree": 0}, "on_each_pair's_order": {"agree": 0, "disagree": 0, "too_close_to_tell": 1}, "mean_difference": -5.4, "mean_absolute_difference_as_percent_of_the_mean_size": 6.1, "mean_absolute_difference_in_changes_between_members_as_percent_of_their_mean_size": null}, "r²SCAN-D4 against ωB97M-V": {"on_each_member's_sign": {"agree": 2, "disagree": 0}, "on_each_pair's_order": {"agree": 0, "disagree": 0, "too_close_to_tell": 1}, "mean_difference": -14.6, "mean_absolute_difference_as_percent_of_the_mean_size": 16.5, "mean_absolute_difference_in_changes_between_members_as_percent_of_their_mean_size": null}, "LC-ωPBE-D3(BJ) against ωB97M-V": {"on_each_member's_sign": {"agree": 2, "disagree": 0}, "on_each_pair's_order": {"agree": 0, "disagree": 0, "too_close_to_tell": 1}, "mean_difference": -1.1, "mean_absolute_difference_as_percent_of_the_mean_size": 2.3, "mean_absolute_difference_in_changes_between_members_as_percent_of_their_mean_size": null}, "ωB97M-V in C-PCM against ωB97M-V": {"on_each_member's_sign": {"agree": 2, "disagree": 0}, "on_each_pair's_order": {"agree": 0, "disagree": 0, "too_close_to_tell": 1}, "mean_difference": 8.65, "mean_absolute_difference_as_percent_of_the_mean_size": 9.8, "mean_absolute_difference_in_changes_between_members_as_percent_of_their_mean_size": null}}}, {"quantity": "the path's highest free energy above the separate reactants at 25 °C, in kJ/mol", "methods_and_checks": ["Each cluster is a free molecule, whose name gives the bond that breaks after a dash, or as atoms 1 and 2 of its SMILES, and one step's rate isn't a film's etch rate. The functionals' values are def2-TZVPD single points by PySCF 2.15.1, in SMD water unless another continuum is named, on B3LYP-D4's structures, which a learned potential proposed, and with B3LYP-D4's vibrations. Any CCSD(T) is Psi4 1.11's DLPNO, with MP2's correction to the basis limit and ωB97M-V's solvation. The separate reactants are the cluster alone, and the etchant with its waters, each at 1 mol/L but for water, which is pure. Every method's barrier is along the path whose top is the lowest found by ωB97M-V, though it may start from a minimum beside that path, and every method's highest free energy is on that same path, which needn't be the lowest by the other methods. These calculations missed their check against measurements. ωB97M-V's barriers are 13 kJ/mol (17%) off on average for molecules in water, and order 49 of 53 clearly different pairs rightly, but its differences are about as far off as the measured ones are large. Against films' etch rates it's 27 kJ/mol (30%) off for Si, Ge and their compounds, and 44 (54%) too low for metals' oxides. It orders only 24 of 35 clear pairs of films rightly, and wrongly makes nitride faster than silica in dilute HF, and Ge slower than Si in H₂O₂.", "Water's own path also runs in such a bath, so a barrier above water's doesn't mean that this etchant slows the step."], "members": [{"member": "Si(OH)₃–OSiH₃", "ωB97M-V": 86.9, "PBE0-D3(BJ)": 84.0, "r²SCAN-D4": 76.5, "LC-ωPBE-D3(BJ)": 87.8, "ωB97M-V in C-PCM": 96.5}, {"member": "Si(OH)₃–OSi(OH)₃", "ωB97M-V": 90.3, "PBE0-D3(BJ)": 82.4, "r²SCAN-D4": 70.2, "LC-ωPBE-D3(BJ)": 87.2, "ωB97M-V in C-PCM": 98.0}], "agreement": {"margin": 4.0, "all methods": {"on_each_member's_sign": {"agree": 2, "disagree": 0}, "on_each_pair's_order": {"agree": 0, "disagree": 0, "too_close_to_tell": 1}}, "PBE0-D3(BJ) against ωB97M-V": {"on_each_member's_sign": {"agree": 2, "disagree": 0}, "on_each_pair's_order": {"agree": 0, "disagree": 0, "too_close_to_tell": 1}, "mean_difference": -5.4, "mean_absolute_difference_as_percent_of_the_mean_size": 6.1, "mean_absolute_difference_in_changes_between_members_as_percent_of_their_mean_size": null}, "r²SCAN-D4 against ωB97M-V": {"on_each_member's_sign": {"agree": 2, "disagree": 0}, "on_each_pair's_order": {"agree": 0, "disagree": 0, "too_close_to_tell": 1}, "mean_difference": -15.2, "mean_absolute_difference_as_percent_of_the_mean_size": 17.2, "mean_absolute_difference_in_changes_between_members_as_percent_of_their_mean_size": null}, "LC-ωPBE-D3(BJ) against ωB97M-V": {"on_each_member's_sign": {"agree": 2, "disagree": 0}, "on_each_pair's_order": {"agree": 0, "disagree": 0, "too_close_to_tell": 1}, "mean_difference": -1.1, "mean_absolute_difference_as_percent_of_the_mean_size": 2.3, "mean_absolute_difference_in_changes_between_members_as_percent_of_their_mean_size": null}, "ωB97M-V in C-PCM against ωB97M-V": {"on_each_member's_sign": {"agree": 2, "disagree": 0}, "on_each_pair's_order": {"agree": 0, "disagree": 0, "too_close_to_tell": 1}, "mean_difference": 8.65, "mean_absolute_difference_as_percent_of_the_mean_size": 9.8, "mean_absolute_difference_in_changes_between_members_as_percent_of_their_mean_size": null}}}]}